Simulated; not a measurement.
{"material": "Pbcn Mo₂C(101) on R-3m RbHoO₂(0001)", "family": "metals on semiconductors and insulators", "design": {"substrate": "RbHoO2", "film": "Mo2C", "fit": 1}, "method": "One abrupt interface between two stoichiometric slabs in vacuum, at 0 K, with the film strained to the substrate. Indices are on the axes of each space group's standard setting. Each crystal was relaxed beforehand in r²SCAN+rVV10 in VASP. The learned potential PET-MAD ranked its faces and endings, and with D3 chose the arrangement, and but for magnetic metals and some other magnets set the film's thinning and inner displacements and each slab's far face, which DFT holds as they are. r²SCAN+rVV10 in our DFT code (PAW, 480 eV, dipole correction) relaxed up to 6 Å on each side of the interface, and the same atoms of each slab alone, for up to three pairs of endings. The values are those of the pair with the highest work of separation less the cost of its two cuts, which is the potential's less what the bare slabs gain in DFT. Band edges are those of the unstrained bulk crystals in HSE06, plus any spin–orbit shift from r²SCAN in VASP, lined up by the atoms' potentials in each slab's middle, and followed to the interface along any field there.", "check_against_measurements": {"summary": "The barriers were compared with published measurements on 249 pairs, whatever face was measured and with a pair's two barriers related by its measured gap, and were 0.45 eV off for electrons and 0.53 for holes (root mean square), with the largest misses on wide gaps. Their differences between two substrates under one metal beat predicting none, though for electrons only narrowly without the gaps of over 5 eV, but those between two metals on one substrate didn't: they were 0.44 eV off against 0.38, though 70% of those measured at 0.2 eV or more had the right sign. The works were compared with those of 62 pairs, mostly from liquid drops on ceramics or glass and then raised by 28% (the median by which the solid metals' calculated surface energies exceed their liquids' measured surface tensions), and were 0.76 J/m² too high on average, most of all on nitrides, SiC and diamond, and their differences were worse than predicting none (1.04 against 0.54 J/m²). The dipole is unchecked. Where two metals' barriers were calculated to differ by 0.65 eV or more, the measured difference was typically a third of that, so a ranking of metals is the calculation's, and may not hold in real contacts. The 25 electron barriers that were calculated at 0.6 eV or less, with 1.5 eV or more for holes, were 0.5 eV too low on average. About a fifth of the library was added after this comparison: most of its magnets, ordered alloys and semimetals, every crystal of over 24 atoms, and those with Pr, Nd or a noble gas. Eleven electron barriers with those metals, seven of them Cr's, were then 0.77 eV off, or 0.43 without Cr on BN, which was 2.2 eV too low. Three more were stopped unfinished.", "properties": {"electron barrier": {"bar": "missed, with an error in a change of substrate of 0.63 eV, against a bar of 0.40 and 1.31 for predicting no change", "least_change_taken_as_resolved": "0.65 eV"}, "hole barrier": {"bar": "missed, with an error in a change of substrate of 0.80 eV, against a bar of 0.40 and 1.71 for predicting no change", "least_change_taken_as_resolved": "0.8 eV"}}, "failed": {"a barrier's change between two metals on one substrate": "an error of 0.44 eV, against a bar of 0.40 and 0.38 for predicting no change", "work of separation": "an error in a change of 1.04 J/m², against a bar of 0.45 and 0.54 for predicting no change"}}, "known_limit": "Against measurements of liquid metals on crystals with a gap, this method's works of separation did worse than predicting no change. They are those of ideal, clean faces, and can be many times the measured ones, above all on diamond, SiC and nitrides. Where our DFT code holds a lanthanide's 4f shell in the core, it uses pslibrary's PAW files with an added f projector. That projector was set by agreement with VASP, so a repeat in VASP isn't wholly independent.", "warnings": ["The 4f electrons of Ho are held in the core, as for a trivalent atom, by pslibrary's PAW files with an added f projector that was set by agreement with VASP.", "Nothing tests how far the two crystals would react in time, or whether this interface could be grown. Other faces, endings or oxygen contents can give very different values."], "caution": "Some of these results are doubtful; see the notes after them.", "substrate": {"formula": "RbHoO2", "space_group": "R-3m", "lattice_lengths_A": [3.446, 3.446, 19.424], "face": "(0001)", "cells_in_the_ending": 2, "outer_planes_before_relaxing": "Rb, O₂ at 2.1 Å", "on_the_relaxed_bare_face": "each element's outermost atom lies at a depth of 0.0 Å for Rb, 1.8 Å for O and 2.9 Å for Ho", "hse06_gap_eV": 5.06, "r2scan_rvv10_gap_without_spin_orbit_coupling_eV": 4.07, "spin_orbit_coupling_included": true, "bare_ionisation_energy_eV": 2.21, "bare_electron_affinity_eV": -2.85}, "film": {"formula": "Mo2C", "space_group": "Pbcn", "lattice_lengths_A": [4.721, 6.046, 5.207], "face": "(101)", "cells_in_the_ending": 1, "outer_planes_before_relaxing": "Mo₂C₂, Mo₂ at 0.6 Å, Mo₂C₂ at 1.9 Å, Mo₂ at 2.3 Å", "on_the_relaxed_bare_face": "each element's outermost atom lies at a depth of 0.0 Å for C and 0.2 Å for Mo", "note": "The lattice lengths are the unstrained crystal's, and the bare levels the strained film's.", "bare_work_function_eV": 4.4}, "fit": "1 cell of Mo₂C(101) on 4 of RbHoO₂(0001), with [010] along [1-100], in 41.1 Å² and 90 atoms; the film is strained by −1.3% and −2.0% in the plane and +1.5% along its normal", "values": {"electron_barrier_eV": 4.33, "hole_barrier_eV": 0.74, "work_of_separation_J_per_m2": 0.43, "shortest_distance_across_A": 3.46, "interface_dipole_eV": 2.93}, "standard_errors": {}, "definitions": {"electron_barrier_eV": "The substrate's conduction edge less the Fermi level.", "hole_barrier_eV": "The Fermi level less the substrate's valence edge.", "work_of_separation_J_per_m2": "The energy to part the interface into two relaxed slabs, with the film still strained.", "shortest_distance_across_A": "The shortest distance between an atom of the substrate and one of the film.", "interface_dipole_eV": "How far joining raises the film's levels against the substrate's, from where a common vacuum level puts them."}, "search": ["the learned potential PET-MAD, with D3's dispersion, relaxed 48 placings of 3 pairs of endings, and has a work of separation of 0.56 J/m² for this one", "RbHoO₂(0001) is made neutral by a partly filled outer plane, and ends, before relaxing and in 2 cells of its face, in Rb, O₂ at 2.1 Å", "Mo₂C ends, before relaxing and in one cell of its face, in Mo₂C₂, Mo₂ at 0.6 Å, Mo₂C₂ at 1.9 Å, Mo₂ at 2.3 Å", "the potential has no spin, and was given Y in place of Ho"], "other_endings": ["in the same DFT with Mo₂C ending in Mo, Mo₂C₂ at 1.3 Å, Mo₂ at 1.7 Å, Mo₂C₂ at 3.1 Å (the cut goes through a plane of Mo₂C₂, and leaves it partly filled, with Mo), which ranks 0.06 J/m² behind: electron barrier 4.31 eV, hole barrier 0.75 eV, dipole +2.58 eV and work of separation 0.48 J/m², with a bare work function of 4.04 eV for Mo₂C and C–Rb nearest across (its joined cell's furthest atom, of Mo, moved 0.54 Å; less sure, for states deep in a bare slab's gap)", "in the same DFT with Mo₂C ending in MoC₂, Mo₂ at 0.5 Å, Mo₂C₂ at 1.9 Å, Mo₂ at 2.3 Å (the cut goes through a plane of Mo₂C₂, and leaves it partly filled, with MoC₂), which ranks 0.08 J/m² behind: electron barrier 4.33 eV, hole barrier 0.73 eV, dipole +2.96 eV and work of separation 0.49 J/m², with a bare work function of 4.44 eV for Mo₂C and C–Rb nearest across (its joined cell's furthest atom, of Mo, moved 0.34 Å; less sure, for states deep in a bare slab's gap)"], "bonding": "shortest distance across 3.46 Å (Mo–Rb, the film's atom first); contacts within 1.17 times their covalent radii and 0.7 Å of both atoms' shortest: Mo–Rb 4.9 per nm² at 3.46–3.80 Å", "structure": {"cell_A": [[-5.168, -2.984, 0.0], [3.446, -5.968, 0.0], [0.0, 0.0, 48.0]], "symbols": "Rb O O Ho Ho O O Rb Rb O O Ho Ho O O Rb Rb O O Ho Ho O O Rb Rb O O Ho Ho O O Rb Rb O O Ho Ho O O Rb Rb O O Ho Ho O O Rb Mo Mo C C Mo Mo Mo Mo C C Mo Mo Mo Mo C C Mo Mo Mo Mo C C Mo Mo Mo Mo C C Mo Mo Mo Mo C C Mo Mo Mo Mo C C Mo Mo", "substrate_atoms": 48, "positions_from_the_learned_potential_A": [[-1.85, -3.06, 7.32], [-3.41, -3.95, 9.27], [-0.07, -4.01, 9.16], [0.0, -1.98, 10.26], [-1.74, -4.98, 10.4], [-1.7, -2.97, 11.53], [1.68, -3.0, 11.48], [-0.0, -3.98, 13.58], [-3.45, -3.98, 13.58], [-1.72, -4.97, 15.68], [-0.0, -1.99, 15.68], [-3.45, -5.97, 16.82], [-1.72, -2.98, 16.82], [-0.0, -3.98, 17.96], [-3.45, -3.98, 17.96], [-0.0, -1.99, 20.06], [-1.72, -4.97, 20.06], [-1.75, -2.99, 22.04], [-3.42, -5.95, 22.09], [-3.46, -3.98, 23.35], [0.01, -3.97, 23.21], [-0.04, -2.01, 24.31], [-1.67, -4.93, 24.41], [-1.57, -2.89, 26.3], [-0.13, -6.04, 7.32], [-1.68, -6.94, 9.27], [1.66, -7.0, 9.16], [1.73, -4.97, 10.26], [-0.02, -7.96, 10.4], [0.02, -5.95, 11.53], [3.41, -5.99, 11.48], [1.72, -6.96, 13.58], [-1.72, -6.96, 13.58], [-0.0, -7.96, 15.68], [1.72, -4.97, 15.68], [-1.72, -8.95, 16.82], [-0.0, -5.97, 16.82], [1.72, -6.96, 17.96], [-1.72, -6.96, 17.96], [1.72, -4.97, 20.06], [-0.0, -7.96, 20.06], [-0.02, -5.97, 22.04], [-1.7, -8.93, 22.09], [-1.74, -6.97, 23.36], [1.73, -6.95, 23.21], [1.67, -4.99, 24.33], [0.06, -7.92, 24.41], [0.06, -5.9, 26.37], [1.72, -3.06, 40.52], [-1.03, -4.48, 40.48], [1.0, -4.97, 40.68], [-1.97, -2.73, 40.41], [0.6, -6.91, 40.01], [2.92, -5.39, 39.88], [-0.58, -2.0, 38.95], [-3.14, -3.54, 38.84], [1.4, -2.55, 38.61], [-0.71, -7.75, 38.61], [-1.71, -5.96, 38.36], [0.86, -4.58, 38.35], [3.21, -5.65, 37.13], [0.63, -7.16, 37.1], [-0.79, -1.67, 36.87], [-0.38, -5.39, 36.83], [-1.44, -3.63, 36.57], [1.2, -2.19, 36.55], [0.98, -4.75, 35.37], [-1.56, -6.28, 35.35], [2.97, -5.28, 35.08], [-2.6, -4.51, 35.08], [-3.61, -2.73, 34.8], [-1.02, -1.29, 34.78], [1.32, -2.39, 33.6], [-1.26, -3.96, 33.58], [0.77, -4.37, 33.28], [-2.24, -2.16, 33.32], [0.17, -6.36, 33.04], [2.76, -4.89, 33.02], [-0.91, -1.49, 31.82], [-3.4, -3.03, 31.8], [1.11, -2.04, 31.54], [-1.02, -7.24, 31.54], [-2.02, -5.48, 31.3], [0.58, -4.03, 31.19], [2.85, -5.28, 30.26], [0.37, -6.53, 30.15], [-1.2, -1.17, 29.45], [-0.75, -4.89, 29.69], [-1.77, -3.17, 29.72], [0.81, -1.53, 29.63]], "relaxed_positions_A": [[-1.85, -3.06, 7.32], [-3.41, -3.95, 9.27], [-0.07, -4.01, 9.16], [0.0, -1.98, 10.26], [-1.74, -4.98, 10.4], [-1.7, -2.97, 11.53], [1.68, -3.0, 11.48], [0.0, -3.98, 13.58], [-3.45, -3.98, 13.58], [-1.72, -4.97, 15.68], [0.0, -1.99, 15.68], [-3.45, -5.97, 16.82], [-1.72, -2.98, 16.82], [0.0, -3.98, 17.96], [-3.45, -3.98, 17.96], [0.0, -1.99, 20.06], [-1.72, -4.97, 20.06], [-1.75, -3.0, 22.11], [-3.41, -5.95, 22.17], [-3.45, -3.98, 23.36], [0.01, -3.98, 23.23], [-0.04, -2.02, 24.33], [-1.66, -4.93, 24.43], [-1.6, -2.9, 26.29], [-0.13, -6.04, 7.32], [-1.68, -6.94, 9.27], [1.66, -7.0, 9.16], [1.73, -4.97, 10.26], [-0.02, -7.96, 10.4], [0.02, -5.95, 11.53], [3.41, -5.99, 11.48], [1.72, -6.96, 13.58], [-1.72, -6.96, 13.58], [0.0, -7.96, 15.68], [1.72, -4.97, 15.68], [-1.72, -8.95, 16.82], [0.0, -5.97, 16.82], [1.72, -6.96, 17.96], [-1.72, -6.96, 17.96], [1.72, -4.97, 20.06], [0.0, -7.96, 20.06], [-0.03, -5.98, 22.11], [-1.69, -8.93, 22.17], [-1.73, -6.97, 23.38], [1.73, -6.95, 23.23], [1.67, -5.0, 24.33], [0.07, -7.92, 24.43], [0.1, -5.91, 26.37], [1.72, -3.07, 40.49], [-1.03, -4.5, 40.45], [1.0, -4.99, 40.65], [-1.97, -2.75, 40.39], [0.6, -6.92, 39.98], [2.92, -5.41, 39.86], [-0.58, -2.02, 38.92], [-3.14, -3.56, 38.81], [1.4, -2.57, 38.59], [-0.71, -7.76, 38.58], [-1.71, -5.97, 38.34], [0.86, -4.59, 38.33], [3.21, -5.67, 37.1], [0.63, -7.18, 37.07], [-0.79, -1.68, 36.84], [-0.38, -5.4, 36.8], [-1.44, -3.64, 36.55], [1.2, -2.2, 36.52], [0.98, -4.76, 35.34], [-1.56, -6.3, 35.32], [2.97, -5.29, 35.05], [-2.6, -4.53, 35.05], [-3.61, -2.75, 34.77], [-1.02, -1.31, 34.75], [1.3, -2.39, 33.57], [-1.25, -3.97, 33.58], [0.77, -4.38, 33.24], [-2.24, -2.16, 33.29], [0.15, -6.37, 32.99], [2.76, -4.88, 33.0], [-0.93, -1.5, 31.74], [-3.42, -3.03, 31.8], [1.09, -2.03, 31.49], [-1.04, -7.25, 31.5], [-2.04, -5.48, 31.24], [0.58, -4.02, 31.18], [2.79, -5.28, 30.26], [0.34, -6.56, 30.11], [-1.23, -1.18, 29.37], [-0.72, -4.93, 29.63], [-1.71, -3.19, 29.74], [0.81, -1.41, 29.62]], "largest_force_eV_per_A": 0.021}, "notes_on_the_results": {"warnings": ["Alone, the slab of RbHoO₂ has states deep in its gap, as a face that isn't fully reconstructed does. Its bare levels, the dipole and the work may therefore be far from a real surface's, and so may the line-up where the crystals hardly bond."]}, "run_times": ["structure search with the learned potential PET-MAD and D3 (90 atoms): 154 s on 16 vCPUs (Intel Xeon).", "r²SCAN+rVV10 potentials and edges of a bulk crystal in our DFT code (4 atoms): 5 s on 16 vCPUs (AMD EPYC).", "HSE06 band edges of a bulk crystal in our DFT code (4 atoms): 18 s on 16 vCPUs (AMD EPYC).", "r²SCAN+rVV10 relaxation of a slab in our DFT code, 7 runs (42 to 90 atoms): 60 to 612 s each on 16 vCPUs (AMD EPYC, Intel Xeon).", "r²SCAN+rVV10 single point of a slab in our DFT code, 7 runs (42 to 90 atoms): 31 to 426 s each on 16 vCPUs (AMD EPYC, Intel Xeon)."]}